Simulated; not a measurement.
{"material": "Ibam Ba₂ZnSb₂(010) on Pnna GeAsSe(001)", "family": "junctions of semiconductors and insulators", "design": {"substrate": "GeAsSe", "film": "Ba2ZnSb2", "fit": 1}, "method": "One abrupt interface between two stoichiometric slabs in vacuum, at 0 K, with the film strained to the substrate. Indices are on the axes of each space group's standard setting. Each crystal was relaxed beforehand in r²SCAN+rVV10 in VASP. The learned potential PET-MAD ranked its faces and endings, and with D3 chose the arrangement, and but for magnetic metals and some other magnets set the film's thinning and inner displacements and each slab's far face, which DFT holds as they are. r²SCAN+rVV10 in our DFT code (PAW, 480 eV, dipole correction) relaxed up to 6 Å on each side of the interface, and the same atoms of each slab alone, for up to three pairs of endings. The values are those of the pair with the highest work of separation less the cost of its two cuts, which is the potential's less what the bare slabs gain in DFT. Band edges are those of the unstrained bulk crystals in HSE06, plus any spin–orbit shift from r²SCAN in VASP, lined up by the atoms' potentials in each slab's middle, and followed to the interface along any field there.", "check_against_measurements": {"summary": "The valence offsets were compared with published measurements on 103 pairs, whatever face was measured, and the conduction offsets on 40, many of them derived from measured gaps. They were 0.91 and 0.93 eV off (root mean square). Half of the valence offsets were within 0.38 eV, but 19 missed by over 1 eV, and the worst by 3.9 eV. Sorted afterwards, those with a face that is said to be made neutral by a partly filled plane, or with a warning of a field, did no better than predicting no change, and those with a gap of over 6 eV were about 1.2 eV off. The work and the dipole are unchecked. About a fifth of the library was added after this comparison: most of its magnets, ordered alloys and semimetals, every crystal of over 24 atoms, and those with Pr, Nd or a noble gas.", "properties": {"valence offset": {"bar": "missed, with a mean error in a change of 0.92 eV, against a bar of 0.35 and 1.76 for predicting no change", "least_change_taken_as_resolved": "0.95 eV"}, "conduction offset": {"bar": "missed, with a mean error in a change of 0.70 eV, against a bar of 0.35 and 1.42 for predicting no change", "least_change_taken_as_resolved": "0.95 eV"}}}, "known_limit": "Our DFT code often warns that a k-mesh, which is shifted off Γ, lacks the crystal's symmetry. For 107 bulk crystals with that warning, the HSE06 gaps were within 0.1 eV of VASP's. Its effect on the slabs is untested.", "warnings": ["Nothing tests how far the two crystals would react in time, or whether this interface could be grown. Other faces, endings or oxygen contents can give very different values."], "substrate": {"formula": "GeAsSe", "space_group": "Pnna", "lattice_lengths_A": [5.091, 10.189, 11.843], "face": "(001)", "cells_in_the_ending": 1, "outer_planes_before_relaxing": "As₂Se₂, Ge₃ at 1.6 Å, Ge at 1.8 Å", "on_the_relaxed_bare_face": "each element's outermost atom lies at a depth of 0.0 Å for Se, 0.3 Å for As and 1.5 Å for Ge", "hse06_gap_eV": 2.28, "r2scan_rvv10_gap_without_spin_orbit_coupling_eV": 1.83, "spin_orbit_coupling_included": true, "bare_ionisation_energy_eV": 6.04, "bare_electron_affinity_eV": 3.76}, "film": {"formula": "Ba2ZnSb2", "space_group": "Ibam", "lattice_lengths_A": [7.205, 14.174, 6.968], "face": "(010)", "cells_in_the_ending": 1, "outer_planes_before_relaxing": "Ba₂, Sb₂ at 0.4 Å, Zn₂ at 1.9 Å", "on_the_relaxed_bare_face": "each element's outermost atom lies at a depth of 0.0 Å for Ba, 0.3 Å for Sb and 1.9 Å for Zn", "note": "The lattice lengths are the unstrained crystal's, and the bare levels the strained film's.", "hse06_gap_eV": 0.62, "r2scan_rvv10_gap_without_spin_orbit_coupling_eV": 0.56, "spin_orbit_coupling_included": true, "bare_ionisation_energy_eV": 3.07, "bare_electron_affinity_eV": 2.46}, "fit": "2 cells of Ba₂ZnSb₂(010) on 2 of GeAsSe(001), with [10-1] along [100], in 103.7 Å² and 176 atoms; the film is strained by +3.4% and +0.0% in the plane and −0.6% along its normal", "values": {"valence_offset_eV": 1.78, "conduction_offset_eV": 0.12, "work_of_separation_J_per_m2": 0.51, "shortest_distance_across_A": 3.38, "interface_dipole_eV": -1.18, "alignment": "between types I and II, as the two conduction edges are nearly level"}, "standard_errors": {}, "definitions": {"valence_offset_eV": "The film's valence edge less the substrate's.", "conduction_offset_eV": "The film's conduction edge less the substrate's.", "work_of_separation_J_per_m2": "The energy to part the interface into two relaxed slabs, with the film still strained.", "shortest_distance_across_A": "The shortest distance between an atom of the substrate and one of the film.", "interface_dipole_eV": "How far joining raises the film's levels against the substrate's, from where a common vacuum level puts them."}, "search": ["the learned potential PET-MAD, with D3's dispersion, relaxed 32 placings, and has a work of separation of 0.56 J/m² for this one", "GeAsSe ends, before relaxing and in one cell of its face, in As₂Se₂, Ge₃ at 1.6 Å, Ge at 1.8 Å", "Ba₂ZnSb₂ ends, before relaxing and in one cell of its face, in Ba₂, Sb₂ at 0.4 Å, Zn₂ at 1.9 Å"], "other_endings": [], "bonding": "shortest distance across 3.38 Å (Ba–Se, the film's atom first); contacts within 1.17 times their covalent radii and 0.7 Å of both atoms' shortest: Ba–Se 7.7 per nm² at 3.38–3.72 Å, Ba–As 4.8 per nm² at 3.50–3.89 Å", "structure": {"cell_A": [[10.182, 0.0, 0.0], [0.0, 10.189, 0.0], [0.0, 0.0, 64.0]], "symbols": "Se Se As As Ge Ge Ge Ge As As Se Se Se Se As As Ge Ge Ge Ge As As Se Se Se Se As As Ge Ge Ge Ge As As Se Se Se Se As As Ge Ge Ge Ge As As Se Se Se Se As As Ge Ge Ge Ge As As Se Se Se Se As As Ge Ge Ge Ge As As Se Se Se Se As As Ge Ge Ge Ge As As Se Se Se Se As As Ge Ge Ge Ge As As Se Se Ba Ba Sb Sb Zn Zn Sb Sb Ba Ba Ba Ba Sb Sb Zn Zn Sb Sb Ba Ba Ba Ba Sb Sb Zn Zn Sb Sb Ba Ba Ba Ba Sb Sb Zn Zn Sb Sb Ba Ba Ba Ba Sb Sb Zn Zn Sb Sb Ba Ba Ba Ba Sb Sb Zn Zn Sb Sb Ba Ba Ba Ba Sb Sb Zn Zn Sb Sb Ba Ba Ba Ba Sb Sb Zn Zn Sb Sb Ba Ba", "substrate_atoms": 96, "positions_from_the_learned_potential_A": [[4.74, 1.58, 7.66], [2.9, 8.61, 7.66], [0.4, 5.96, 7.94], [2.15, 4.23, 7.94], [3.82, 10.19, 9.14], [1.52, 7.64, 9.34], [1.03, 2.56, 9.34], [3.82, 5.1, 9.54], [0.41, 9.31, 10.74], [2.15, 0.88, 10.74], [4.72, 3.49, 11.02], [2.92, 6.7, 11.02], [0.36, 6.69, 13.64], [2.18, 3.5, 13.64], [4.69, 0.87, 13.87], [2.95, 9.32, 13.87], [1.27, 5.09, 15.13], [3.6, 2.55, 15.3], [4.04, 7.64, 15.3], [1.27, 0.0, 15.48], [4.69, 4.22, 16.73], [2.95, 5.97, 16.73], [0.36, 8.6, 16.96], [2.18, 1.59, 16.96], [4.73, 1.59, 19.56], [2.91, 8.6, 19.56], [0.4, 5.97, 19.8], [2.15, 4.22, 19.8], [3.82, 0.0, 21.05], [1.5, 7.64, 21.22], [1.05, 2.55, 21.22], [3.82, 5.09, 21.4], [0.4, 9.32, 22.65], [2.15, 0.87, 22.65], [4.73, 3.5, 22.88], [2.91, 6.69, 22.88], [0.39, 6.72, 25.58], [2.18, 3.54, 25.54], [4.68, 0.9, 25.71], [2.95, 9.29, 25.67], [1.26, 5.1, 27.03], [3.58, 2.55, 27.17], [4.02, 7.63, 27.13], [1.33, 10.12, 27.31], [4.71, 4.16, 28.65], [2.96, 5.95, 28.6], [0.23, 8.7, 28.89], [2.3, 1.46, 28.89], [9.83, 1.58, 7.66], [7.99, 8.61, 7.66], [5.49, 5.96, 7.94], [7.24, 4.23, 7.94], [8.91, 10.19, 9.14], [6.61, 7.64, 9.34], [6.12, 2.56, 9.34], [8.91, 5.1, 9.54], [5.5, 9.31, 10.74], [7.24, 0.88, 10.74], [9.81, 3.49, 11.02], [8.02, 6.7, 11.02], [5.46, 6.69, 13.64], [7.27, 3.5, 13.64], [9.78, 0.87, 13.87], [8.04, 9.32, 13.87], [6.36, 5.09, 15.13], [8.69, 2.55, 15.3], [9.13, 7.64, 15.3], [6.36, 0.0, 15.48], [9.78, 4.22, 16.73], [8.04, 5.97, 16.73], [5.46, 8.6, 16.96], [7.27, 1.59, 16.96], [9.82, 1.59, 19.56], [8.0, 8.6, 19.56], [5.49, 5.97, 19.8], [7.24, 4.22, 19.8], [8.91, 0.0, 21.05], [6.59, 7.64, 21.22], [6.14, 2.55, 21.22], [8.91, 5.09, 21.4], [5.49, 9.32, 22.65], [7.24, 0.87, 22.65], [9.82, 3.5, 22.88], [8.0, 6.69, 22.88], [5.47, 6.66, 25.54], [7.32, 3.56, 25.49], [9.85, 0.88, 25.73], [8.08, 9.32, 25.64], [6.35, 5.07, 27.04], [8.72, 2.57, 27.1], [9.06, 7.66, 27.18], [6.41, 10.18, 27.21], [9.76, 4.22, 28.59], [7.99, 5.98, 28.67], [5.5, 8.62, 28.78], [7.28, 1.59, 28.78], [7.84, 8.67, 56.34], [2.37, 9.05, 56.34], [4.87, 6.56, 56.01], [5.34, 0.99, 56.0], [5.1, 8.87, 54.44], [2.56, 6.32, 54.45], [2.8, 8.62, 52.94], [7.41, 9.1, 52.94], [9.94, 6.58, 52.54], [5.36, 6.06, 52.55], [2.81, 8.6, 49.37], [7.39, 9.12, 49.37], [4.85, 1.49, 49.02], [5.36, 6.04, 49.02], [0.01, 8.86, 47.45], [2.56, 1.22, 47.46], [7.9, 8.59, 45.89], [2.3, 9.13, 45.89], [4.85, 6.57, 45.54], [0.27, 6.06, 45.54], [7.91, 8.6, 42.32], [2.3, 9.12, 42.32], [4.85, 6.58, 41.97], [5.36, 0.95, 41.97], [5.1, 8.86, 40.4], [2.56, 6.31, 40.42], [2.81, 8.59, 38.84], [7.4, 9.13, 38.84], [9.94, 6.57, 38.49], [5.36, 6.06, 38.49], [2.81, 8.6, 35.33], [7.35, 9.13, 35.3], [4.82, 1.46, 34.92], [5.35, 6.05, 34.94], [10.17, 8.88, 33.46], [2.48, 1.24, 33.42], [2.77, 3.56, 31.9], [2.29, 9.11, 31.97], [4.96, 6.53, 31.46], [0.29, 6.2, 31.41], [2.75, 3.57, 56.34], [7.46, 3.96, 56.34], [9.96, 1.46, 56.01], [0.25, 6.08, 56.0], [0.01, 3.77, 54.44], [7.65, 1.22, 54.45], [7.89, 3.53, 52.94], [2.32, 4.01, 52.94], [4.85, 1.48, 52.54], [0.27, 0.96, 52.55], [7.91, 3.51, 49.37], [2.3, 4.02, 49.37], [9.95, 6.58, 49.02], [0.27, 0.95, 49.02], [5.1, 3.76, 47.45], [7.65, 6.31, 47.46], [2.81, 3.5, 45.89], [7.4, 4.04, 45.89], [9.94, 1.48, 45.54], [5.36, 0.96, 45.54], [2.81, 3.51, 42.32], [7.39, 4.02, 42.32], [9.95, 1.49, 41.97], [0.27, 6.04, 41.97], [0.01, 3.76, 40.4], [7.65, 1.22, 40.42], [7.9, 3.5, 38.84], [2.3, 4.04, 38.84], [4.85, 1.48, 38.49], [0.27, 0.96, 38.49], [7.89, 3.49, 35.28], [2.29, 4.03, 35.31], [9.95, 6.55, 34.95], [0.22, 0.99, 34.94], [5.1, 3.73, 33.37], [7.68, 6.3, 33.41], [7.88, 8.61, 31.93], [7.41, 4.01, 31.87], [9.91, 1.32, 31.24], [5.1, 0.98, 31.28]], "relaxed_positions_A": [[4.74, 1.58, 7.66], [2.9, 8.61, 7.66], [0.4, 5.96, 7.94], [2.15, 4.23, 7.94], [3.82, 10.19, 9.14], [1.52, 7.64, 9.34], [1.03, 2.56, 9.34], [3.82, 5.1, 9.54], [0.41, 9.31, 10.74], [2.15, 0.88, 10.74], [4.72, 3.49, 11.02], [2.92, 6.7, 11.02], [0.36, 6.69, 13.64], [2.18, 3.5, 13.64], [4.69, 0.87, 13.87], [2.95, 9.32, 13.87], [1.27, 5.09, 15.13], [3.6, 2.55, 15.3], [4.04, 7.64, 15.3], [1.27, 0.0, 15.48], [4.69, 4.22, 16.73], [2.95, 5.97, 16.73], [0.36, 8.6, 16.96], [2.18, 1.59, 16.96], [4.73, 1.59, 19.56], [2.91, 8.6, 19.56], [0.4, 5.97, 19.8], [2.15, 4.22, 19.8], [3.82, 0.0, 21.05], [1.5, 7.64, 21.22], [1.05, 2.55, 21.22], [3.82, 5.09, 21.4], [0.4, 9.32, 22.65], [2.15, 0.87, 22.65], [4.73, 3.5, 22.88], [2.91, 6.69, 22.88], [0.41, 6.79, 25.58], [2.15, 3.51, 25.55], [4.67, 0.89, 25.76], [2.95, 9.3, 25.7], [1.23, 5.12, 27.01], [3.55, 2.56, 27.21], [4.03, 7.63, 27.13], [1.34, 10.1, 27.39], [4.67, 4.2, 28.66], [2.94, 5.96, 28.6], [0.18, 8.7, 28.95], [2.31, 1.47, 28.95], [9.83, 1.58, 7.66], [7.99, 8.61, 7.66], [5.49, 5.96, 7.94], [7.24, 4.23, 7.94], [8.91, 10.19, 9.14], [6.61, 7.64, 9.34], [6.12, 2.56, 9.34], [8.91, 5.1, 9.54], [5.5, 9.31, 10.74], [7.24, 0.88, 10.74], [9.81, 3.49, 11.02], [8.02, 6.7, 11.02], [5.46, 6.69, 13.64], [7.27, 3.5, 13.64], [9.78, 0.87, 13.87], [8.04, 9.32, 13.87], [6.36, 5.09, 15.13], [8.69, 2.55, 15.3], [9.13, 7.64, 15.3], [6.36, 0.0, 15.48], [9.78, 4.22, 16.73], [8.04, 5.97, 16.73], [5.46, 8.6, 16.96], [7.27, 1.59, 16.96], [9.82, 1.59, 19.56], [8.0, 8.6, 19.56], [5.49, 5.97, 19.8], [7.24, 4.22, 19.8], [8.91, 0.0, 21.05], [6.59, 7.64, 21.22], [6.14, 2.55, 21.22], [8.91, 5.09, 21.4], [5.49, 9.32, 22.65], [7.24, 0.87, 22.65], [9.82, 3.5, 22.88], [8.0, 6.69, 22.88], [5.5, 6.69, 25.52], [7.32, 3.53, 25.49], [9.86, 0.85, 25.78], [8.07, 9.34, 25.66], [6.34, 5.06, 27.02], [8.73, 2.57, 27.11], [9.04, 7.67, 27.21], [6.42, 10.2, 27.26], [9.74, 4.23, 28.6], [7.97, 5.94, 28.69], [5.5, 8.6, 28.79], [7.28, 1.64, 28.8], [7.83, 8.66, 56.32], [2.36, 9.05, 56.32], [4.87, 6.55, 55.99], [5.34, 0.98, 55.99], [5.1, 8.86, 54.42], [2.55, 6.31, 54.43], [2.79, 8.62, 52.92], [7.4, 9.1, 52.92], [9.93, 6.57, 52.53], [5.35, 6.05, 52.53], [2.81, 8.59, 49.35], [7.39, 9.11, 49.35], [4.85, 1.48, 49.0], [5.35, 6.04, 49.0], [0.01, 8.85, 47.43], [2.55, 1.21, 47.45], [7.89, 8.58, 45.87], [2.3, 9.12, 45.87], [4.84, 6.56, 45.52], [0.26, 6.05, 45.52], [7.9, 8.59, 42.3], [2.3, 9.11, 42.3], [4.85, 6.57, 41.96], [5.35, 0.94, 41.96], [5.1, 8.85, 40.38], [2.55, 6.3, 40.4], [2.8, 8.58, 38.83], [7.39, 9.12, 38.82], [9.93, 6.56, 38.48], [5.35, 6.05, 38.48], [2.78, 8.62, 35.29], [7.38, 9.1, 35.28], [4.85, 1.43, 34.87], [5.33, 6.06, 34.9], [10.17, 8.88, 33.39], [2.49, 1.22, 33.36], [2.77, 3.54, 31.82], [2.3, 9.09, 31.89], [4.93, 6.53, 31.47], [0.29, 6.15, 31.44], [2.74, 3.56, 56.32], [7.45, 3.95, 56.32], [9.96, 1.46, 55.99], [0.24, 6.08, 55.99], [0.01, 3.76, 54.42], [7.64, 1.21, 54.43], [7.88, 3.52, 52.92], [2.31, 4.0, 52.92], [4.84, 1.47, 52.53], [0.26, 0.95, 52.53], [7.9, 3.5, 49.35], [2.3, 4.01, 49.35], [9.94, 6.57, 49.0], [0.26, 0.94, 49.0], [5.1, 3.75, 47.43], [7.64, 6.3, 47.45], [2.8, 3.49, 45.87], [7.39, 4.03, 45.87], [9.93, 1.47, 45.52], [5.35, 0.95, 45.52], [2.81, 3.5, 42.3], [7.39, 4.01, 42.3], [9.94, 1.48, 41.96], [0.26, 6.04, 41.96], [0.01, 3.75, 40.38], [7.64, 1.21, 40.4], [7.89, 3.49, 38.83], [2.3, 4.03, 38.82], [4.84, 1.47, 38.48], [0.26, 0.95, 38.48], [7.87, 3.51, 35.26], [2.32, 4.0, 35.28], [9.97, 6.53, 34.92], [0.2, 1.01, 34.88], [5.1, 3.72, 33.32], [7.68, 6.3, 33.36], [7.87, 8.61, 31.86], [7.42, 3.99, 31.8], [9.89, 1.34, 31.28], [5.13, 0.95, 31.32]], "largest_force_eV_per_A": 0.013}, "run_times": ["structure search with the learned potential PET-MAD and D3 (176 atoms): 368 s on 16 vCPUs (AMD EPYC).", "r²SCAN+rVV10 potentials and edges of a bulk crystal in our DFT code, 2 runs (10 to 24 atoms): 10 to 32 s each on 16 vCPUs (AMD EPYC, Intel Xeon).", "HSE06 band edges of a bulk crystal in our DFT code (24 atoms): 33 s on 60 vCPUs (Intel Xeon).", "HSE06 band edges of a bulk crystal in our DFT code (10 atoms): 20 s on 16 vCPUs (AMD EPYC).", "r²SCAN+rVV10 relaxation of a slab in our DFT code, 3 runs (80 to 176 atoms): 58 to 1,986 s each on 16 vCPUs (AMD EPYC, Intel Xeon).", "r²SCAN+rVV10 single point of a slab in our DFT code, 3 runs (80 to 176 atoms): 57 to 536 s each on 16 vCPUs (Intel Xeon)."]}